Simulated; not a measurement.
{"formula": "FrTl(SeO4)2", "space_group": "R-3", "property": "Bader charges", "method": {"name": "r²SCAN, with Bader's analysis of the density", "program": "our DFT code", "known_error": "In our tests on over 100 crystals, our DFT code's and VASP's mean charges of an element differed by 0.01 e in the median, and by about 0.3 e at most, in perchlorates, where our DFT code's match a calculation with all the electrons."}, "notes": ["A Bader charge is not an oxidation state: in a salt it's usually smaller, and in an alloy it also counts how the atoms share the space.", "Our own script averages the atoms' charges, and gives any maximum of the density on a bond between two like atoms of a non-metal or metalloid to those atoms.", "The values leave out spin–orbit coupling.", "The remaining notes are on the crystal's structure and ground state.", "Nearly all the compounds of Fr from which the hull is built are copies of like elements' compounds, so a missing competing phase is likelier than usual.", "The gap in r²SCAN is typically 20 to 30% too narrow, by our tests."], "values": {"mean_charges_e": {"Fr": 0.94, "Tl": 1.83, "Se": 2.96, "O": -1.09}, "mean_basin_volumes_Å3": {"Fr": 42.0, "Tl": 15.3, "Se": 8.6, "O": 17.0}}, "structure": {"cell": {"a": 5.197, "c": 28.053}, "sites": [["Fr", "3a", 0, 0, 0], ["Tl", "3b", 0, 0, 0.5], ["Se", "6c", 0, 0, 0.2338], ["O", "6c", 0, 0, 0.2916], ["O", "18f", -0.0033, 0.3003, 0.7856]], "relaxed_in": "r²SCAN", "starting_structure": "a guess, made by putting other elements into another crystal's structure, with its cell estimated from like compounds, by learned potentials and a fit to DFT's volumes"}, "ground_state": {"method": "r²SCAN", "program": "our DFT code", "energy_above_hull_meV_per_atom": 0, "magnetic_order": "none"}, "notes_on_the_results": {"notes": ["The basins leave out 4% of the cell, where the density is under 0.001 electrons per bohr³."]}, "run_times": {"this_property": ["Our DFT code, r²SCAN single point with Bader charges (12 atoms, 196 k-points): 32 s on 4 vCPUs (Intel Xeon)."]}}